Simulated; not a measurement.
{"solid": "Ti2N", "about": "A crystal that was tested as a rival to conductors in their atomic layer deposition. It may be unstable, or no solid at these temperatures. It was relaxed from a database's structure, with no shaking. No other forms were searched, so this needn't be the lowest or the usual one.", "method": "Plane-wave PAW DFT, with no Hubbard U or spin–orbit coupling. rev-vdW-DF2 made the structures, and the other functionals are single points on those. Each energy had a search for lower electronic states, and is extrapolated to no smearing. optB88-vdW is close kin to rev-vdW-DF2, so their agreement shows little, and RPBE has no dispersion, which leaves layered and molecular crystals strained or unbound. Every functional's thermal terms come from rev-vdW-DF2's harmonic phonons (by phonopy), at a fixed volume, with no electronic, magnetic or configurational entropy. Melting, sublimation and other changes of phase are ignored.", "lab_check": "This sort of solid hasn't been checked against measurements here.", "formation_in_eV_an_atom": {"from": "solid Ti and N₂ as an ideal gas at 1 bar", "static_energy": {"rev-vdW-DF2": -1.433, "r²SCAN+rVV10": -1.52, "optB88-vdW": -1.436, "RPBE": -1.186}, "agreement_on_that": "The methods agree on the sign, and range over 0.33 eV an atom, or 24% of their mean.", "enthalpy_at_298_K": {"rev-vdW-DF2": -1.429, "r²SCAN+rVV10": -1.516, "optB88-vdW": -1.432, "RPBE": -1.182}, "free_energy_at_200_°C": {"rev-vdW-DF2": -1.258, "r²SCAN+rVV10": -1.346, "optB88-vdW": -1.262, "RPBE": -1.012}, "free_energy_at_300_°C": {"rev-vdW-DF2": -1.222, "r²SCAN+rVV10": -1.31, "optB88-vdW": -1.226, "RPBE": -0.976}, "free_energy_at_400_°C": {"rev-vdW-DF2": -1.187, "r²SCAN+rVV10": -1.274, "optB88-vdW": -1.19, "RPBE": -0.94}}, "in_rev-vdW-DF2": {"space_group": "P4_2/mnm (136)", "volume_in_Å³_an_atom": 12.24, "shortest_distances_in_Å": {"N–N": 3.021, "N–Ti": 2.069, "Ti–Ti": 2.835}, "structure": {"cell": {"a_Å": 4.931, "b_Å": 4.931, "c_Å": 3.021, "alpha": 90.0, "beta": 90.0, "gamma": 90.0}, "fractional_positions": "Ti 0.7967 0.2033 0.5000; Ti 0.7033 0.7033 0.0000; Ti 0.2033 0.7967 0.5000; Ti 0.2967 0.2967 0.0000; N 0.5000 0.5000 0.5000; N 0.0000 0.0000 0.0000"}, "phonons": {"atoms_in_the_supercell": 48, "highest_in_cm⁻¹_with_no_LO–TO_splitting": 641, "zero_point_energy_in_eV_an_atom": 0.067, "entropy_at_298_K_in_J/K_a_mole_of_formula_units": 52.5}}, "run_times": ["rev-vdW-DF2 relaxation of a crystal (6 atoms): 6 s on 16 vCPUs (AMD EPYC).", "rev-vdW-DF2 single point, with a search for lower electronic states (6 atoms): 12 s on 16 vCPUs (AMD EPYC).", "r²SCAN+rVV10 single point, with a search for lower electronic states (6 atoms): 28 s on 16 vCPUs (AMD EPYC).", "optB88-vdW single point, with a search for lower electronic states (6 atoms): 11 s on 16 vCPUs (AMD EPYC).", "RPBE single point, with a search for lower electronic states (6 atoms): 9 s on 16 vCPUs (AMD EPYC).", "rev-vdW-DF2 forces for phonopy's finite displacements, in the DFT code (48 atoms): 45 s on 16 vCPUs (AMD EPYC)."]}